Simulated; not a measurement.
{"formula": "Y2Mn3FeSi4", "space_group": "P-4m2", "property": "magnetic ground state among collinear orders", "method": {"name": "r²SCAN", "program": "dft", "known_error": "On metals of V to Ni other than oxides and halides in our tests, it told rightly whether a magnet has a net moment or is an antiferromagnet in 82 of 96, made strong magnets' net moments 14% too large on average, and gave moments to 13 of 22 that have no magnetic order. Its competing phases and elements may have used any of our builds. Put on one zero, their energies agreed within 0.13 meV per atom in nine of ten, but about one magnetic run in fifty ended in another state."}, "notes": ["The moments are spins alone, and a site's is that within a sphere whose radius is about 0.4 of its atom's shortest bond.", "A label such as Mn1 counts that element's sites, in the structure's order.", "The polarisation is averaged over about 0.1 eV.", "Moments that are too large can reverse the polarisation's sign, as they do in iron.", "In our tests r²SCAN made most magnetic metals' net moments too large, a few by over half. A weak moment can be several times too large, and even a large one may not be real."], "caution": "Some of these results are doubtful; see the notes after them.", "values": {"magnetic_order": "ferrimagnetic", "kind_of_order_is_decided_in_this_method": false, "net_moment_μB_per_formula_unit": 5.1, "magnetisation_T": 0.36, "site_moments_μB": {"Mn1": 3.27, "Mn2": -3.28, "Mn3": 3.02, "Fe": 2.38, "Si1": -0.09}, "spin_polarisation_at_fermi_level_percent": 28, "list_of_orders": [{"order": "the ground state's order (spins opposed in all of the Mn1–Mn2 pairs at 2.80 Å, none of the Fe–Mn3 pairs at 2.80 Å and none of the Fe–Mn1 pairs at 5.23 Å)", "energy_meV_per_magnetic_atom": -49}, {"order": "spins opposed in all of the Mn1–Mn2 pairs at 2.80 Å, none of the Fe–Mn3 pairs at 2.80 Å and half of the Fe–Mn1 pairs at 5.23 Å", "energy_meV_per_magnetic_atom": -20}, {"order": "spins opposed in all of the Mn1–Mn2 pairs at 2.80 Å, none of the Fe–Mn3 pairs at 2.80 Å and all of the Fe–Mn1 pairs at 5.23 Å", "energy_meV_per_magnetic_atom": -3.1}, {"order": "parallel spins", "energy_meV_per_magnetic_atom": 0}, {"order": "Fe opposed to Mn (spins opposed in none of the Mn1–Mn2 pairs at 2.80 Å, all of the Fe–Mn3 pairs at 2.80 Å and all of the Fe–Mn1 pairs at 5.23 Å)", "energy_meV_per_magnetic_atom": 43}]}, "structure": {"cell": {"a": 3.954, "c": 10.459}, "sites": [["Y", "2g", 0, 0.5, 0.2536], ["Mn", "1a", 0, 0, 0], ["Mn", "1b", 0.5, 0.5, 0], ["Mn", "1c", 0.5, 0.5, 0.5], ["Fe", "1d", 0, 0, 0.5], ["Si", "2g", 0, 0.5, 0.6298], ["Si", "2g", 0, 0.5, 0.8599]], "relaxed_in": "r²SCAN", "starting_structure": "a guess, made by putting other elements into another crystal's structure, and relaxing or resizing it with learned potentials"}, "ground_state": {"method": "r²SCAN", "program": "dft", "energy_above_hull_meV_per_atom": 0}, "notes_on_the_results": {"notes": ["By their coarse meshes of k-points, the list's energies can be several meV off.", "The magnetic order is undecided, since the lowest states are too close to rank with confidence. One of them has opposed spins and no net moment, and the values are for another. Spins are opposed in all of the Mn1–Mn2 pairs at 2.80 Å and in none of the Fe–Fe pairs at 3.95 Å.", "This is the lowest state found from 41 collinear starts. The list's distances and energies, per Mn or Fe atom, are from rougher runs with fewer k-points, on one structure close to the final one. With the two compared states relaxed and with the full k-points, this state lies 26 meV per Mn or Fe atom below parallel spins. The list leaves out further states, from +7.2 up."]}}